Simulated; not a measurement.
{"material": "Pnma PtSi(101) on I-42d CuInSe₂(101)", "family": "metals on semiconductors and insulators", "design": {"substrate": "CuInSe2", "film": "PtSi", "fit": 1}, "method": "One abrupt interface between two stoichiometric slabs in vacuum, at 0 K, with the film strained to the substrate. Indices are on the axes of each space group's standard setting. Each crystal was relaxed beforehand in r²SCAN+rVV10 in VASP. The learned potential PET-MAD ranked its faces and endings, and with D3 chose the arrangement, and but for magnetic metals and some other magnets set the film's thinning and inner displacements and each slab's far face, which DFT holds as they are. r²SCAN+rVV10 in our DFT code (PAW, 480 eV, dipole correction) relaxed up to 6 Å on each side of the interface, and the same atoms of each slab alone, for up to three pairs of endings. The values are those of the pair with the highest work of separation less the cost of its two cuts, which is the potential's less what the bare slabs gain in DFT. Band edges are those of the unstrained bulk crystals in HSE06, plus any spin–orbit shift from r²SCAN in VASP, lined up by the atoms' potentials in each slab's middle, and followed to the interface along any field there.", "check_against_measurements": {"summary": "The barriers were compared with published measurements on 249 pairs, whatever face was measured and with a pair's two barriers related by its measured gap, and were 0.45 eV off for electrons and 0.53 for holes (root mean square), with the largest misses on wide gaps. Their differences between two substrates under one metal beat predicting none, though for electrons only narrowly without the gaps of over 5 eV, but those between two metals on one substrate didn't: they were 0.44 eV off against 0.38, though 70% of those measured at 0.2 eV or more had the right sign. The works were compared with those of 62 pairs, mostly from liquid drops on ceramics or glass and then raised by 28% (the median by which the solid metals' calculated surface energies exceed their liquids' measured surface tensions), and were 0.76 J/m² too high on average, most of all on nitrides, SiC and diamond, and their differences were worse than predicting none (1.04 against 0.54 J/m²). The dipole is unchecked. Where two metals' barriers were calculated to differ by 0.65 eV or more, the measured difference was typically a third of that, so a ranking of metals is the calculation's, and may not hold in real contacts. The 25 electron barriers that were calculated at 0.6 eV or less, with 1.5 eV or more for holes, were 0.5 eV too low on average. About a fifth of the library was added after this comparison: most of its magnets, ordered alloys and semimetals, every crystal of over 24 atoms, and those with Pr, Nd or a noble gas. Eleven electron barriers with those metals, seven of them Cr's, were then 0.77 eV off, or 0.43 without Cr on BN, which was 2.2 eV too low. Three more were stopped unfinished.", "properties": {"electron barrier": {"bar": "missed, with an error in a change of substrate of 0.63 eV, against a bar of 0.40 and 1.31 for predicting no change", "least_change_taken_as_resolved": "0.65 eV"}, "hole barrier": {"bar": "missed, with an error in a change of substrate of 0.80 eV, against a bar of 0.40 and 1.71 for predicting no change", "least_change_taken_as_resolved": "0.8 eV"}}, "failed": {"a barrier's change between two metals on one substrate": "an error of 0.44 eV, against a bar of 0.40 and 0.38 for predicting no change", "work of separation": "an error in a change of 1.04 J/m², against a bar of 0.45 and 0.54 for predicting no change"}}, "known_limit": "Against measurements of liquid metals on crystals with a gap, this method's works of separation did worse than predicting no change. They are those of ideal, clean faces, and can be many times the measured ones, above all on diamond, SiC and nitrides. Our DFT code often warns that a k-mesh, which is shifted off Γ, lacks the crystal's symmetry. For 107 bulk crystals with that warning, the HSE06 gaps were within 0.1 eV of VASP's. Its effect on the slabs is untested.", "warnings": ["Nothing tests how far the two crystals would react in time, or whether this interface could be grown. Other faces, endings or oxygen contents can give very different values."], "caution": "Some of these results are doubtful; see the notes after them.", "substrate": {"formula": "CuInSe2", "space_group": "I-42d", "lattice_lengths_A": [5.786, 5.786, 11.613], "face": "(101)", "cells_in_the_ending": 1, "outer_planes_before_relaxing": "Cu, Se at 0.6 Å, Cu at 1.3 Å, Se at 1.8 Å", "on_the_relaxed_bare_face": "each element's outermost atom lies at a depth of 0.0 Å for Se, 0.7 Å for Cu and 2.2 Å for In", "hse06_gap_eV": 0.74, "r2scan_rvv10_gap_without_spin_orbit_coupling_eV": 0.03, "spin_orbit_coupling_included": true, "bare_ionisation_energy_eV": 5.58, "bare_electron_affinity_eV": 4.84}, "film": {"formula": "PtSi", "space_group": "Pnma", "lattice_lengths_A": [5.611, 3.606, 5.932], "face": "(101)", "cells_in_the_ending": 1, "outer_planes_before_relaxing": "Pt₂Si, Si at 0.9 Å, Si at 1.7 Å, Pt₂Si at 2.5 Å", "on_the_relaxed_bare_face": "each element's outermost atom lies at a depth of 0.0 Å for Si and 0.2 Å for Pt", "note": "The lattice lengths are the unstrained crystal's, and the bare levels the strained film's.", "bare_work_function_eV": 5.17}, "fit": "4 cells of PtSi(101) on 3 of CuInSe₂(101), with [010] along [11-1], in 112.6 Å² and 216 atoms; the film is strained by −1.5% and −2.9% in the plane and +2.0% along its normal", "values": {"electron_barrier_eV": 0.09, "hole_barrier_eV": 0.65, "work_of_separation_J_per_m2": 1.18, "shortest_distance_across_A": 2.3, "interface_dipole_eV": 0.24}, "standard_errors": {"electron_barrier_eV": 0.2, "hole_barrier_eV": 0.2, "interface_dipole_eV": 0.2, "shortest_distance_across_A": 0.07}, "definitions": {"electron_barrier_eV": "The substrate's conduction edge less the Fermi level.", "hole_barrier_eV": "The Fermi level less the substrate's valence edge.", "work_of_separation_J_per_m2": "The energy to part the interface into two relaxed slabs, with the film still strained.", "shortest_distance_across_A": "The shortest distance between an atom of the substrate and one of the film.", "interface_dipole_eV": "How far joining raises the film's levels against the substrate's, from where a common vacuum level puts them.", "standard_errors": "Rough allowances for tied endings, a field in a slab, charge in r²SCAN's bands or a semimetal's gap on the k-mesh. They aren't statistical, and leave out the method's own error."}, "search": ["the learned potential PET-MAD, with D3's dispersion, relaxed 32 placings of 2 pairs of endings, and has a work of separation of 1.07 J/m² for this one", "CuInSe₂ ends, before relaxing and in one cell of its face, in Cu, Se at 0.6 Å, Cu at 1.3 Å, Se at 1.8 Å", "PtSi ends, before relaxing and in one cell of its face, in Pt₂Si, Si at 0.9 Å, Si at 1.7 Å, Pt₂Si at 2.5 Å"], "other_endings": ["in the same DFT with CuInSe₂ ending in Se, In at 0.8 Å, Se at 1.5 Å, In at 2.1 Å, which ranks 0.00 J/m² behind: electron barrier 0.08 eV, hole barrier 0.66 eV, dipole +0.18 eV and work of separation 1.18 J/m², with a bare ionisation energy of 5.65 eV for CuInSe₂ and Pt–Se nearest across (its joined cell's furthest atom, of Si, moved 1.48 Å; less sure, for charge in r²SCAN's own bands, a rearranged joined cell and the start of a reaction or of mixing)", "another pair of endings ties with the first, in this ranking or in the potential's alone, so its values could have come first"], "bonding": "shortest distance across 2.30 Å (Si–Cu, the film's atom first); contacts within 1.17 times their covalent radii and 0.7 Å of both atoms' shortest: Si–Cu 4.4 per nm² at 2.30–2.48 Å, Pt–Se 2.7 per nm² at 2.48–2.62 Å, Pt–Cu 8.9 per nm² at 2.51–2.93 Å", "structure": {"cell_A": [[-2.893, 6.487, 0.0], [-14.465, -6.487, 0.0], [0.0, 0.0, 51.2]], "symbols": "Se In Se In Se Cu Se Cu Se In Se In Se Cu Se Cu Se In Se In Se Cu Se Cu Se In Se In Se Cu Se Cu Se In Se In Se Cu Se Cu Se In Se In Se Cu Se Cu Se In Se In Se Cu Se Cu Se In Se In Se Cu Se Cu Se In Se In Se Cu Se Cu Se In Se In Se Cu Se Cu Se In Se In Se Cu Se Cu Se In Se In Se Cu Se Cu Se In Se In Se Cu Se Cu Se In Se In Se Cu Se Cu Se In Se In Se Cu Se Cu Pt Pt Si Si Si Si Pt Pt Pt Pt Si Si Si Si Pt Pt Pt Pt Si Si Si Si Pt Pt Pt Pt Si Si Si Si Pt Pt Pt Pt Si Si Si Si Pt Pt Pt Pt Si Si Si Si Pt Pt Pt Pt Si Si Si Si Pt Pt Pt Pt Si Si Si Si Pt Pt Pt Pt Si Si Si Si Pt Pt Pt Pt Si Si Si Si Pt Pt Pt Pt Si Si Si Si Pt Pt Pt Pt Si Si Si Si Pt Pt", "substrate_atoms": 120, "positions_from_the_learned_potential_A": [[-4.4, 5.8, 6.9], [-8.24, 1.17, 8.27], [-6.97, 3.36, 8.07], [-5.76, -1.33, 8.84], [-10.25, 0.78, 9.8], [-5.93, 2.71, 10.12], [-4.49, 4.57, 10.84], [-8.66, 0.03, 11.46], [-7.24, 1.92, 11.99], [-5.79, -2.54, 12.79], [-4.16, -0.6, 13.43], [-5.79, 1.35, 14.08], [-4.34, 3.37, 14.89], [-2.89, -1.25, 15.38], [-7.41, 0.69, 16.02], [-8.68, 2.64, 16.67], [-7.23, 4.5, 17.16], [-5.79, 0.04, 17.97], [-9.95, 1.98, 18.61], [-5.79, 3.93, 19.26], [-1.45, -0.54, 20.06], [-8.68, 1.33, 20.56], [-7.41, 3.27, 21.2], [-5.79, -1.27, 21.85], [-10.13, 0.59, 22.34], [-5.79, 2.62, 23.14], [-4.16, 4.56, 23.79], [-8.68, 0.02, 24.44], [-7.23, 2.04, 25.24], [-5.79, -2.58, 25.73], [-4.51, -0.64, 26.38], [-5.85, 1.25, 27.11], [-10.1, 3.22, 27.58], [-5.82, 5.16, 28.34], [-7.04, 0.74, 29.17], [-8.74, 2.67, 29.81], [-4.4, -1.74, 30.49], [-11.97, -0.87, 31.93], [-10.72, 1.65, 31.19], [-5.59, 3.88, 31.95], [-13.08, -0.69, 6.9], [-2.46, 1.17, 8.27], [-15.65, -3.13, 8.07], [-2.87, 5.16, 8.84], [-4.47, 0.78, 9.8], [-14.61, -3.77, 10.12], [-13.17, -1.92, 10.84], [-2.88, 0.03, 11.46], [-1.46, 1.92, 11.99], [-2.89, 3.94, 12.79], [-15.74, -0.6, 13.43], [-14.47, -5.14, 14.08], [-13.02, -3.12, 14.89], [-14.47, -1.25, 15.38], [-1.62, 0.69, 16.02], [-2.89, 2.64, 16.67], [-15.91, -1.99, 17.16], [-14.47, -6.45, 17.97], [-4.16, 1.98, 18.61], [-14.47, -2.56, 19.26], [-13.02, -0.54, 20.06], [-2.89, 1.33, 20.56], [-1.62, 3.27, 21.2], [-2.89, 5.22, 21.85], [-4.34, 0.59, 22.34], [-14.47, -3.87, 23.14], [-12.84, -1.93, 23.79], [-2.89, 0.02, 24.44], [-1.45, 2.04, 25.24], [-2.89, 3.91, 25.73], [-16.09, -0.64, 26.38], [-14.55, -5.26, 27.07], [-4.41, 3.14, 27.44], [-14.36, -1.3, 28.19], [-1.26, 0.55, 29.06], [-2.76, 2.64, 29.37], [-16.02, -1.71, 30.14], [-5.83, 0.3, 31.29], [-4.07, 2.09, 31.52], [-14.16, -2.35, 31.43], [-7.29, -0.69, 6.9], [-14.03, 1.17, 8.27], [-9.86, -3.13, 8.07], [-11.55, -1.33, 8.84], [-13.14, -5.71, 9.8], [-8.82, -3.77, 10.12], [-7.39, -1.92, 10.84], [-14.45, 0.03, 11.46], [-13.03, 1.92, 11.99], [-11.57, -2.54, 12.79], [-9.95, -0.6, 13.43], [-11.57, 1.35, 14.08], [-7.23, -3.12, 14.89], [-8.68, -1.25, 15.38], [-13.19, 0.69, 16.02], [-11.57, -3.85, 16.67], [-10.13, -1.99, 17.16], [-11.57, 0.04, 17.97], [-12.84, -4.51, 18.61], [-8.68, -2.56, 19.26], [-7.23, -0.54, 20.06], [-11.57, -5.16, 20.56], [-10.3, -3.22, 21.2], [-11.57, -1.27, 21.85], [-15.91, 0.59, 22.34], [-8.68, -3.87, 23.14], [-7.06, -1.93, 23.79], [-14.47, 0.02, 24.44], [-10.13, -4.45, 25.24], [-11.57, -2.58, 25.73], [-10.3, -0.64, 26.38], [-11.56, 1.35, 27.06], [-13.06, -3.4, 27.4], [-8.62, -1.19, 28.32], [-12.75, 0.51, 28.99], [-11.43, -4.01, 29.34], [-10.36, -1.81, 30.22], [-0.2, -0.07, 31.25], [-13.19, -4.49, 31.18], [-8.9, -2.78, 31.75], [-10.28, 2.51, 44.16], [-13.19, -0.76, 44.11], [-8.12, 1.53, 44.3], [-11.09, 0.19, 43.51], [-13.69, 0.96, 42.62], [-9.46, 2.87, 42.01], [-11.62, 1.89, 41.66], [-7.33, 1.88, 41.66], [-13.77, 0.94, 40.12], [-9.42, 0.93, 40.07], [-11.58, -0.03, 39.92], [-7.33, 1.88, 39.25], [-9.89, 2.66, 38.45], [-12.88, 1.32, 37.77], [-7.8, 3.61, 37.61], [-10.69, 0.37, 37.59], [-9.84, 2.65, 36.03], [-12.77, -0.59, 36.01], [-7.7, 1.62, 35.7], [-10.66, 0.32, 35.12], [-13.15, 1.19, 34.2], [-8.82, 3.13, 33.61], [-10.99, 2.15, 33.6], [-6.8, 1.84, 33.52], [-3.05, 5.75, 44.16], [-5.96, 2.49, 44.11], [-15.35, -1.72, 44.3], [-3.85, 3.44, 43.51], [-6.46, 4.21, 42.62], [-16.69, -0.37, 42.01], [-4.39, 5.14, 41.66], [-14.56, -1.36, 41.66], [-6.54, 4.18, 40.12], [-2.19, 4.17, 40.07], [-4.35, 3.21, 39.92], [-14.56, -1.36, 39.25], [-2.66, 5.9, 38.45], [-5.63, 4.6, 37.81], [-15.03, 0.38, 37.59], [-3.46, 3.64, 37.58], [-2.72, 5.92, 36.04], [-5.59, 2.7, 36.02], [-14.98, -1.49, 35.71], [-3.51, 3.67, 35.08], [-6.14, 4.35, 34.19], [-16.33, -0.24, 33.38], [-4.02, 5.37, 33.48], [-14.09, -0.96, 33.54], [-8.83, -0.74, 44.16], [-11.74, -4.0, 44.11], [-6.67, -1.72, 44.3], [-9.64, -3.05, 43.51], [-12.25, -2.28, 42.62], [-8.01, -0.37, 42.01], [-10.18, -1.35, 41.66], [-5.88, -1.36, 41.66], [-12.32, -2.31, 40.12], [-7.97, -2.32, 40.07], [-10.13, -3.28, 39.92], [-5.88, -1.36, 39.25], [-8.44, -0.59, 38.45], [-11.43, -1.92, 37.77], [-6.33, 0.38, 37.6], [-9.24, -2.91, 37.56], [-8.47, -0.61, 36.08], [-11.32, -3.76, 35.92], [-6.31, -1.54, 35.77], [-9.21, -2.81, 35.04], [-11.9, -2.05, 34.08], [-7.64, -0.26, 32.79], [-9.73, -1.1, 33.48], [-5.54, -0.99, 33.61], [-1.6, 2.51, 44.16], [-4.51, -0.76, 44.11], [-13.91, -4.96, 44.3], [-2.41, 0.19, 43.51], [-5.01, 0.96, 42.62], [-15.25, -3.62, 42.01], [-2.94, 1.89, 41.66], [-13.11, -4.61, 41.66], [-5.09, 0.94, 40.12], [-0.74, 0.93, 40.07], [-2.9, -0.03, 39.92], [-13.11, -4.61, 39.25], [-1.21, 2.66, 38.45], [-4.2, 1.36, 37.8], [-13.59, -2.9, 37.58], [-2.02, 0.42, 37.58], [-1.26, 2.71, 35.99], [-4.08, -0.66, 36.03], [-13.52, -4.79, 35.77], [-2.01, 0.34, 35.1], [-4.56, 1.14, 34.43], [-14.78, -3.34, 33.59], [-2.51, 2.09, 33.56], [-12.56, -4.5, 33.61]], "relaxed_positions_A": [[-4.4, 5.8, 6.9], [-8.24, 1.17, 8.27], [-6.97, 3.36, 8.07], [-5.76, -1.33, 8.84], [-10.25, 0.78, 9.8], [-5.93, 2.71, 10.12], [-4.49, 4.57, 10.84], [-8.66, 0.03, 11.46], [-7.24, 1.92, 11.99], [-5.79, -2.54, 12.79], [-4.16, -0.6, 13.43], [-5.79, 1.35, 14.08], [-4.34, 3.37, 14.89], [-2.89, -1.25, 15.38], [-7.41, 0.69, 16.02], [-8.68, 2.64, 16.67], [-7.23, 4.5, 17.16], [-5.79, 0.04, 17.97], [-9.95, 1.98, 18.61], [-5.79, 3.93, 19.26], [-1.45, -0.54, 20.06], [-8.68, 1.33, 20.56], [-7.41, 3.27, 21.2], [-5.79, -1.27, 21.85], [-10.13, 0.59, 22.34], [-5.79, 2.62, 23.14], [-4.16, 4.56, 23.79], [-8.68, 0.02, 24.44], [-7.23, 2.04, 25.24], [-5.79, -2.58, 25.73], [-4.51, -0.64, 26.38], [-5.87, 1.25, 27.12], [-10.08, 3.21, 27.6], [-5.8, 5.2, 28.33], [-7.02, 0.73, 29.23], [-8.76, 2.63, 29.86], [-4.43, -1.7, 30.45], [-11.89, -1.14, 32.02], [-10.77, 1.6, 31.24], [-5.75, 4.09, 32.12], [-13.08, -0.69, 6.9], [-2.46, 1.17, 8.27], [-15.65, -3.13, 8.07], [-2.87, 5.16, 8.84], [-4.47, 0.78, 9.8], [-14.61, -3.77, 10.12], [-13.17, -1.92, 10.84], [-2.88, 0.03, 11.46], [-1.46, 1.92, 11.99], [-2.89, 3.94, 12.79], [-15.74, -0.6, 13.43], [-14.47, -5.14, 14.08], [-13.02, -3.12, 14.89], [-14.47, -1.25, 15.38], [-1.62, 0.69, 16.02], [-2.89, 2.64, 16.67], [-15.91, -1.99, 17.16], [-14.47, -6.45, 17.97], [-4.16, 1.98, 18.61], [-14.47, -2.56, 19.26], [-13.02, -0.54, 20.06], [-2.89, 1.33, 20.56], [-1.62, 3.27, 21.2], [-2.89, 5.22, 21.85], [-4.34, 0.59, 22.34], [-14.47, -3.87, 23.14], [-12.84, -1.93, 23.79], [-2.89, 0.02, 24.44], [-1.45, 2.04, 25.24], [-2.89, 3.91, 25.73], [-16.09, -0.64, 26.38], [-14.58, -5.28, 27.1], [-4.41, 3.16, 27.46], [-14.37, -1.31, 28.2], [-1.27, 0.58, 29.13], [-2.83, 2.63, 29.46], [-16.04, -1.7, 30.14], [-5.76, 0.32, 31.43], [-4.16, 2.25, 31.66], [-14.23, -2.39, 31.46], [-7.29, -0.69, 6.9], [-14.03, 1.17, 8.27], [-9.86, -3.13, 8.07], [-11.55, -1.33, 8.84], [-13.14, -5.71, 9.8], [-8.82, -3.77, 10.12], [-7.39, -1.92, 10.84], [-14.45, 0.03, 11.46], [-13.03, 1.92, 11.99], [-11.57, -2.54, 12.79], [-9.95, -0.6, 13.43], [-11.57, 1.35, 14.08], [-7.23, -3.12, 14.89], [-8.68, -1.25, 15.38], [-13.19, 0.69, 16.02], [-11.57, -3.85, 16.67], [-10.13, -1.99, 17.16], [-11.57, 0.04, 17.97], [-12.84, -4.51, 18.61], [-8.68, -2.56, 19.26], [-7.23, -0.54, 20.06], [-11.57, -5.16, 20.56], [-10.3, -3.22, 21.2], [-11.57, -1.27, 21.85], [-15.91, 0.59, 22.34], [-8.68, -3.87, 23.14], [-7.06, -1.93, 23.79], [-14.47, 0.02, 24.44], [-10.13, -4.45, 25.24], [-11.57, -2.58, 25.73], [-10.3, -0.64, 26.38], [-11.54, 1.36, 27.02], [-13.08, -3.4, 27.38], [-8.59, -1.19, 28.32], [-12.74, 0.53, 28.93], [-11.46, -4.03, 29.32], [-10.34, -1.85, 30.22], [-0.12, -0.05, 31.38], [-13.15, -4.5, 31.23], [-9.01, -2.89, 31.85], [-10.26, 2.39, 44.23], [-13.17, -0.87, 44.19], [-8.1, 1.41, 44.38], [-11.06, 0.08, 43.58], [-13.67, 0.85, 42.69], [-9.44, 2.76, 42.08], [-11.6, 1.78, 41.74], [-7.3, 1.77, 41.74], [-13.75, 0.82, 40.2], [-9.4, 0.81, 40.15], [-11.56, -0.15, 39.99], [-7.3, 1.77, 39.32], [-9.87, 2.54, 38.53], [-12.85, 1.23, 37.81], [-7.75, 3.5, 37.69], [-10.64, 0.28, 37.66], [-9.78, 2.59, 36.09], [-12.73, -0.71, 36.1], [-7.65, 1.55, 35.76], [-10.64, 0.24, 35.21], [-13.12, 1.06, 34.28], [-8.79, 2.94, 33.6], [-10.98, 2.04, 33.68], [-6.75, 1.74, 33.54], [-3.02, 5.64, 44.23], [-5.93, 2.37, 44.19], [-15.33, -1.83, 44.38], [-3.83, 3.32, 43.58], [-6.44, 4.09, 42.69], [-16.67, -0.49, 42.08], [-4.37, 5.02, 41.74], [-14.54, -1.48, 41.74], [-6.51, 4.07, 40.2], [-2.16, 4.05, 40.15], [-4.32, 3.1, 39.99], [-14.54, -1.48, 39.32], [-2.63, 5.79, 38.53], [-5.59, 4.46, 37.87], [-14.99, 0.27, 37.69], [-3.4, 3.48, 37.65], [-2.62, 5.77, 36.14], [-5.53, 2.6, 36.02], [-14.91, -1.64, 35.79], [-3.4, 3.57, 35.15], [-5.98, 4.35, 34.4], [-16.23, -0.32, 33.44], [-3.93, 5.35, 33.6], [-14.0, -1.12, 33.62], [-8.81, -0.85, 44.23], [-11.72, -4.12, 44.19], [-6.65, -1.83, 44.38], [-9.62, -3.17, 43.58], [-12.22, -2.4, 42.69], [-7.99, -0.49, 42.08], [-10.15, -1.47, 41.74], [-5.86, -1.48, 41.74], [-12.3, -2.42, 40.2], [-7.95, -2.43, 40.15], [-10.11, -3.39, 39.99], [-5.86, -1.48, 39.32], [-8.42, -0.7, 38.53], [-11.39, -2.02, 37.84], [-6.3, 0.28, 37.69], [-9.18, -2.99, 37.64], [-8.4, -0.66, 36.14], [-11.28, -3.88, 36.06], [-6.26, -1.62, 35.74], [-9.19, -2.94, 35.15], [-11.8, -2.19, 34.16], [-7.5, -0.43, 33.04], [-9.62, -1.22, 33.63], [-5.35, -1.26, 33.56], [-1.58, 2.39, 44.23], [-4.49, -0.87, 44.19], [-13.88, -5.08, 44.38], [-2.38, 0.08, 43.58], [-4.99, 0.85, 42.69], [-15.22, -3.73, 42.08], [-2.92, 1.78, 41.74], [-13.09, -4.72, 41.74], [-5.07, 0.82, 40.2], [-0.72, 0.81, 40.15], [-2.88, -0.15, 39.99], [-13.09, -4.72, 39.32], [-1.19, 2.54, 38.53], [-4.14, 1.22, 37.86], [-13.55, -2.99, 37.67], [-1.94, 0.26, 37.66], [-1.17, 2.56, 36.08], [-4.11, -0.72, 36.14], [-13.46, -4.94, 35.81], [-1.99, 0.25, 35.21], [-4.51, 0.99, 34.44], [-14.73, -3.48, 33.57], [-2.46, 1.98, 33.64], [-12.48, -4.58, 33.69]], "largest_force_eV_per_A": 0.056}, "notes_on_the_results": {"warnings": ["r²SCAN all but closes CuInSe₂'s gap, so its edges are less sure.", "The Fermi level has reached r²SCAN's own conduction band, whose carriers hold it back, so the barriers are less sure. The edges are read just behind the relaxed atoms.", "The joined cell has rearranged, moving an atom of Cu in CuInSe₂ by 1.6 Å, and another search could end elsewhere.", "Alone, the slab of CuInSe₂ has rearranged, moving an atom of Cu by 1.2 Å. Its bare levels are that slab's, and the work is measured against it."]}, "run_times": ["structure search with the learned potential PET-MAD and D3 (216 atoms): 687 s on 16 vCPUs (AMD EPYC).", "r²SCAN+rVV10 potentials and edges of a bulk crystal in our DFT code (8 atoms): 10 s on 16 vCPUs (AMD EPYC).", "HSE06 band edges of a bulk crystal in our DFT code (8 atoms): 13 s on 16 vCPUs (AMD EPYC).", "r²SCAN+rVV10 relaxation of a slab in our DFT code, 5 runs (96 to 216 atoms): 108 to 2,825 s each on 16 vCPUs (AMD EPYC, Intel Xeon).", "r²SCAN+rVV10 single point of a slab in our DFT code, 2 runs (216 atoms): 348 to 466 s each on 60 vCPUs (Intel Xeon).", "r²SCAN+rVV10 single point of a slab in our DFT code, 3 runs (96 to 120 atoms): 46 to 285 s each on 16 vCPUs (AMD EPYC)."]}